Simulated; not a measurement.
{"formula": "La11Y5O24", "space_group": "C2", "property": "elastic stiffness", "method": {"name": "r²SCAN, from the stresses under strains of about 1% with the atoms relaxed, at 0 K", "program": "dft", "known_error": "In our tests of r²SCAN on semiconductors and insulators without moments, the bulk modulus was typically 6% from the measured one (167 crystals), and the shear modulus 4%, mostly too high (57)."}, "notes": ["The constants are the independent ones, in Voigt's notation, with x along a and y in the plane of a and b.", "The first three moduli are a polycrystal's, as Hill's means of Reuss's and Voigt's bounds, and they give the sound speeds and the Debye temperature. The hydrostatic bulk modulus is a single crystal's, in the limit of zero pressure. The minimum conductivity is Cahill's estimate of what vibrations alone would carry in the same solid fully disordered, at high temperature, and isn't the crystal's.", "An elastically stable crystal can still have unstable vibrations.", "The remaining notes are on the crystal's structure and ground state.", "The gap in r²SCAN is typically 20 to 30% too narrow, by our tests."], "values": {"bulk_modulus_GPa": 124, "shear_modulus_GPa": 46.9, "young_modulus_GPa": 125, "poisson_ratio": 0.33, "elastically_stable": true, "elastic_constants_GPa": {"C11": 188, "C12": 95.9, "C13": 85.7, "C22": 175, "C23": 99.0, "C33": 193, "C44": 55.1, "C55": 39.9, "C66": 50.2, "C15": 0.5, "C25": 0.2, "C35": 0.5, "C46": -0.4}, "density_g_per_cm3": 5.66, "hydrostatic_bulk_modulus_GPa": 124, "bulk_modulus_bounds_GPa": [124, 124], "shear_modulus_bounds_GPa": [46.4, 47.4], "universal_anisotropy_index": 0.1, "bulk_over_shear_modulus": 2.65, "young_moduli_along_x_y_z_GPa": [129, 106, 129], "linear_compressibilities_along_x_y_z_per_TPa": [2.74, 2.78, 2.54], "longitudinal_sound_speed_km_per_s": 5.75, "transverse_sound_speed_km_per_s": 2.88, "mean_sound_speed_km_per_s": 3.23, "debye_temperature_K": 372, "minimum_lattice_thermal_conductivity_W_per_m_K": 0.96}, "structure": {"cell": {"a": 15.718, "b": 11.13, "c": 11.132, "beta": 134.73}, "sites": [["La", "2a", 0, 0, 0], ["La", "2a", 0, 0.4984, 0], ["La", "2b", 0, 0.937, 0.5], ["La", "4c", 0.2164, 0.4661, 0.4687], ["La", "4c", 0.22, 0.9683, 0.9707], ["La", "4c", 0.2474, 0.7151, 0.7157], ["La", "4c", 0.2494, 0.2198, 0.779], ["Y", "2b", 0, 0.4321, 0.5], ["Y", "4c", 0.0005, 0.2191, 0.7487], ["Y", "4c", 0.0018, 0.7154, 0.7498], ["O", "4c", 0.0895, 0.5838, 0.4798], ["O", "4c", 0.0953, 0.8442, 0.9792], ["O", "4c", 0.0965, 0.0921, 0.7115], ["O", "4c", 0.0962, 0.3439, 0.2123], ["O", "4c", 0.1237, 0.3587, 0.7713], ["O", "4c", 0.1267, 0.0831, 0.2828], ["O", "4c", 0.1263, 0.8492, 0.4712], ["O", "4c", 0.1269, 0.5836, 0.974], ["O", "4c", 0.1284, 0.3151, 0.5094], ["O", "4c", 0.1344, 0.1244, 0.0101], ["O", "4c", 0.1348, 0.6225, 0.2612], ["O", "4c", 0.1353, 0.8141, 0.7584]], "relaxed_in": "r²SCAN", "starting_structure": "a guess, made by putting other elements into another crystal's structure, and relaxing or resizing it with learned potentials"}, "ground_state": {"method": "r²SCAN", "program": "dft", "energy_above_hull_meV_per_atom": 26, "magnetic_order": "none"}, "run_times": {"this_property": ["r²SCAN relaxation in a fixed cell for the elastic constants, 9 runs (40 atoms, 3×3×3 k-mesh): from 38 s (3 steps) to 95 s (4 steps) on 16 vCPUs (AMD EPYC), summing to 9.9 min."]}}